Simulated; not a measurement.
{"material": "I4/mcm Zr₂Si(001) on Pn-3m Ag₂O(100)", "family": "metals on semiconductors and insulators", "design": {"substrate": "Ag2O", "film": "Zr2Si", "fit": 1}, "method": "One abrupt interface between two stoichiometric slabs in vacuum, at 0 K, with the film strained to the substrate. Indices are on the axes of each space group's standard setting. Each crystal was relaxed beforehand in r²SCAN+rVV10 in VASP. The learned potential PET-MAD ranked its faces and endings, and with D3 chose the arrangement, and but for magnetic metals and some other magnets set the film's thinning and inner displacements and each slab's far face, which DFT holds as they are. r²SCAN+rVV10 in our DFT code (PAW, 480 eV, dipole correction) relaxed up to 6 Å on each side of the interface, and the same atoms of each slab alone, for up to three pairs of endings. The values are those of the pair with the highest work of separation less the cost of its two cuts, which is the potential's less what the bare slabs gain in DFT. That pair's bare substrate is then looked up in a table, made once beforehand, of the slabs that this library's calculations relaxed for the same cut of that face. The lowest in the same cell and on the same k-mesh is taken, unless one on another mesh, or in a smaller cell that tiles this one, is clearly lower. Any with more paired anions is passed over. The table's slab is run as it stands, in this cell and on this k-mesh, and here it's 0.25 J/m² lower than the search's own. So the work of separation, the substrate's bare levels and the dipole are that slab's. The bare film is the search's own, and may not be its lowest. The field that carries the joined cell's band edges to the interface is still fitted with the search's own slab. Band edges are those of the unstrained bulk crystals in HSE06, plus any spin–orbit shift, lined up by the atoms' potentials in each slab's middle, and followed to the interface along any field there. The spin–orbit shifts of Ag₂O are HSE06's own, on that build. They're how far the whole zone's edges move, against the mean potential, when the coupling is turned on.", "check_against_measurements": {"summary": "The barriers were compared with published measurements on 249 pairs, whatever face was measured and with a pair's two barriers related by its measured gap, and were 0.45 eV off for electrons and 0.53 for holes (root mean square), with the largest misses on wide gaps. Their differences between two substrates under one metal beat predicting none, though for electrons only narrowly without the gaps of over 5 eV, but those between two metals on one substrate didn't: they were 0.44 eV off against 0.38, though 70% of those measured at 0.2 eV or more had the right sign. The works were compared with those of 62 pairs, mostly from liquid drops on ceramics or glass and then raised by 28% (the median by which the solid metals' calculated surface energies exceed their liquids' measured surface tensions), and were 0.76 J/m² too high on average, most of all on nitrides, SiC and diamond, and their differences were worse than predicting none (1.04 against 0.54 J/m²). The dipole is unchecked. Where two metals' barriers were calculated to differ by 0.65 eV or more, the measured difference was typically a third of that, so a ranking of metals is the calculation's, and may not hold in real contacts. The 25 electron barriers that were calculated at 0.6 eV or less, with 1.5 eV or more for holes, were 0.5 eV too low on average. About a fifth of the library was added after this comparison: most of its magnets, ordered alloys and semimetals, every crystal of over 24 atoms, and those with Pr, Nd or a noble gas. Eleven electron barriers with those metals, seven of them Cr's, were then 0.77 eV off, or 0.43 without Cr on BN, which was 2.2 eV too low. Three more were stopped unfinished.", "properties": {"electron barrier": {"bar": "missed, with an error in a change of substrate of 0.63 eV, against a bar of 0.40 and 1.31 for predicting no change", "least_change_taken_as_resolved": "0.65 eV"}, "hole barrier": {"bar": "missed, with an error in a change of substrate of 0.80 eV, against a bar of 0.40 and 1.71 for predicting no change", "least_change_taken_as_resolved": "0.8 eV"}}, "failed": {"a barrier's change between two metals on one substrate": "an error of 0.44 eV, against a bar of 0.40 and 0.38 for predicting no change", "work of separation": "an error in a change of 1.04 J/m², against a bar of 0.45 and 0.54 for predicting no change"}}, "known_limit": "Against measurements of liquid metals on crystals with a gap, this method's works of separation did worse than predicting no change. They are those of ideal, clean faces, and can be many times the measured ones, above all on diamond, SiC and nitrides.", "warnings": ["Nothing tests how far the two crystals would react in time, or whether this interface could be grown. Other faces, endings or oxygen contents can give very different values."], "caution": "Some of these results are doubtful; see the notes after them.", "substrate": {"formula": "Ag2O", "space_group": "Pn-3m", "lattice_lengths_A": [4.729, 4.729, 4.729], "face": "(100)", "cells_in_the_ending": 1, "outer_planes_before_relaxing": "Ag, O at 1.2 Å, Ag₂ at 2.4 Å (the cut goes through a plane of Ag₂, and leaves it partly filled, with Ag)", "on_the_relaxed_bare_face": "each element's outermost atom lies at a depth of 0.0 Å for Ag and 0.0 Å for O", "hse06_gap_eV": 1.01, "r2scan_rvv10_gap_without_spin_orbit_coupling_eV": 0.24, "spin_orbit_coupling_included": true, "bare_ionisation_energy_eV": 6.3, "bare_electron_affinity_eV": 5.29}, "film": {"formula": "Zr2Si", "space_group": "I4/mcm", "lattice_lengths_A": [6.619, 6.619, 5.284], "face": "(001)", "cells_in_the_ending": 1, "outer_planes_before_relaxing": "Zr₄, Si₂ at 1.3 Å, Zr₄ at 2.6 Å", "on_the_relaxed_bare_face": "each element's outermost atom lies at a depth of 0.0 Å for Zr and 1.2 Å for Si", "note": "The lattice lengths are the unstrained crystal's, and the bare levels the strained film's.", "bare_work_function_eV": 4.06}, "fit": "1 cell of Zr₂Si(001) on 2 of Ag₂O(100), with [010] along [011], in 44.7 Å² and 90 atoms; the film is strained by +1.0% and +1.0% in the plane and −0.5% along its normal", "values": {"electron_barrier_eV": -0.08, "hole_barrier_eV": 1.1, "work_of_separation_J_per_m2": 5.59, "shortest_distance_across_A": 2.05, "interface_dipole_eV": -1.14}, "standard_errors": {"electron_barrier_eV": 0.2, "hole_barrier_eV": 0.2, "interface_dipole_eV": 0.2}, "definitions": {"electron_barrier_eV": "The substrate's conduction edge less the Fermi level.", "hole_barrier_eV": "The Fermi level less the substrate's valence edge.", "work_of_separation_J_per_m2": "The energy to part the interface into two relaxed slabs, with the film still strained.", "shortest_distance_across_A": "The shortest distance between an atom of the substrate and one of the film.", "interface_dipole_eV": "How far joining raises the film's levels against the substrate's, from where a common vacuum level puts them.", "standard_errors": "Rough allowances for tied endings, a field in a slab, charge in r²SCAN's bands or a semimetal's gap on the k-mesh. They aren't statistical, and leave out the method's own error."}, "search": ["the learned potential PET-MAD, with D3's dispersion, relaxed 30 placings of 3 pairs of endings, and has a work of separation of 5.92 J/m² for this one, against its own bare slabs", "Ag₂O ends, before relaxing and in one cell of its face, in Ag, O at 1.2 Å, Ag₂ at 2.4 Å (the cut goes through a plane of Ag₂, and leaves it partly filled, with Ag)", "Zr₂Si ends, before relaxing and in one cell of its face, in Zr₄, Si₂ at 1.3 Å, Zr₄ at 2.6 Å"], "other_endings": ["with Zr₂Si ending in Si, Zr₄ at 1.3 Å, Si₂ at 2.6 Å (the cut goes through a plane of Si₂, and leaves it partly filled, with Si), the search's own cells rank 0.94 J/m² behind in the same DFT, and that pair was taken no further"], "bonding": "shortest distance across 2.05 Å (Zr–O, the film's atom first); contacts within 1.17 times their covalent radii and 0.7 Å of both atoms' shortest: Zr–O 15.7 per nm² at 2.05–2.22 Å", "structure": {"cell_A": [[4.729, 4.729, 0.0], [-4.729, 4.729, 0.0], [0.0, 0.0, 48.0]], "symbols": "Ag O Ag Ag O Ag Ag O Ag Ag O Ag Ag O Ag Ag O Ag Ag O Ag Ag O Ag Ag O Ag Ag O Ag Ag O Ag Ag O Ag Ag O Ag Ag O Ag Ag O Ag Ag O Ag Ag O Ag Ag O Ag Ag O Ag Ag O Ag Si Si Zr Zr Zr Zr Si Si Zr Zr Zr Zr Si Si Zr Zr Zr Zr Si Si Zr Zr Zr Zr Si Si Zr Zr Zr Zr", "substrate_atoms": 60, "positions_from_the_learned_potential_A": [[-1.15, 5.9, 6.65], [2.06, 2.69, 6.88], [1.12, 1.4, 8.15], [3.35, 3.62, 8.15], [0.0, 0.01, 9.24], [-1.17, 5.9, 10.47], [1.18, 3.56, 10.45], [-2.36, 7.09, 11.65], [-3.55, 5.91, 12.83], [3.55, 3.55, 12.83], [0.0, 0.0, 14.01], [-1.18, 5.91, 15.19], [1.18, 3.55, 15.19], [-2.36, 7.09, 16.38], [-3.55, 5.91, 17.56], [3.55, 3.55, 17.56], [0.0, 0.0, 18.74], [-1.18, 5.91, 19.92], [1.18, 3.55, 19.92], [-2.36, 7.09, 21.1], [-3.55, 5.91, 22.29], [3.55, 3.55, 22.29], [0.0, 0.0, 23.47], [-1.09, 6.16, 24.52], [1.37, 3.67, 24.6], [-2.11, 7.35, 25.87], [-3.53, 5.58, 26.37], [-0.56, 8.39, 27.25], [-2.42, 4.49, 28.9], [1.36, 3.35, 27.61], [-1.15, 1.17, 6.65], [-2.67, 2.69, 6.88], [1.12, 6.13, 8.15], [-1.38, 3.62, 8.15], [0.0, 4.74, 9.24], [-1.17, 1.18, 10.47], [-3.55, 3.56, 10.45], [2.36, 7.09, 11.65], [1.18, 5.91, 12.83], [-1.18, 3.55, 12.83], [0.0, 4.73, 14.01], [3.55, 5.91, 15.19], [-3.55, 3.55, 15.19], [2.36, 7.09, 16.38], [1.18, 5.91, 17.56], [-1.18, 3.55, 17.56], [0.0, 4.73, 18.74], [3.55, 5.91, 19.92], [-3.55, 3.55, 19.92], [2.36, 7.09, 21.1], [1.18, 5.91, 22.29], [-1.18, 3.55, 22.29], [0.0, 4.73, 23.47], [-1.19, 1.21, 24.67], [1.22, 8.17, 24.58], [-2.31, 2.41, 25.94], [0.85, 5.99, 27.01], [-1.02, 4.14, 26.43], [1.2, 5.6, 30.13], [-1.02, 1.7, 27.88], [-1.07, 6.81, 41.35], [-1.07, 2.08, 41.35], [-0.27, 4.44, 40.26], [2.87, 4.44, 40.26], [1.3, 7.6, 40.26], [-3.43, 6.02, 40.26], [-1.07, 2.08, 38.92], [-1.07, 6.81, 38.92], [-0.19, 9.17, 37.65], [-1.95, 4.44, 37.65], [1.3, 2.96, 37.65], [1.3, 5.93, 37.65], [-1.07, 6.81, 36.32], [-1.07, 2.08, 36.32], [-0.2, 4.45, 35.01], [2.79, 4.44, 35.0], [1.29, 7.68, 35.01], [-3.43, 5.93, 35.01], [-1.09, 2.07, 33.71], [-1.06, 6.82, 33.71], [-0.17, 9.18, 32.31], [-1.94, 4.44, 32.44], [1.28, 2.94, 32.47], [1.28, 5.95, 32.32], [-1.21, 6.82, 31.13], [-1.0, 2.16, 31.11], [-0.47, 4.44, 29.57], [2.87, 4.4, 29.81], [1.2, 7.63, 29.63], [1.25, 1.33, 29.7]], "relaxed_positions_A": [[-1.15, 5.9, 6.65], [2.06, 2.69, 6.88], [1.12, 1.4, 8.15], [3.35, 3.62, 8.15], [0.0, 0.01, 9.24], [-1.17, 5.9, 10.47], [1.18, 3.56, 10.45], [-2.36, 7.09, 11.65], [-3.55, 5.91, 12.83], [3.55, 3.55, 12.83], [0.0, 0.0, 14.01], [-1.18, 5.91, 15.19], [1.18, 3.55, 15.19], [-2.36, 7.09, 16.38], [-3.55, 5.91, 17.56], [3.55, 3.55, 17.56], [0.0, 0.0, 18.74], [-1.18, 5.91, 19.92], [1.18, 3.55, 19.92], [-2.36, 7.09, 21.1], [-3.55, 5.91, 22.29], [3.55, 3.55, 22.29], [0.0, 0.0, 23.47], [-1.1, 6.17, 24.5], [1.35, 3.66, 24.6], [-2.12, 7.36, 25.87], [-3.52, 5.58, 26.39], [-0.57, 8.39, 27.27], [-2.4, 4.5, 28.94], [1.34, 3.35, 27.62], [-1.15, 1.17, 6.65], [-2.67, 2.69, 6.88], [1.12, 6.13, 8.15], [-1.38, 3.62, 8.15], [0.0, 4.74, 9.24], [-1.17, 1.18, 10.47], [-3.55, 3.56, 10.45], [2.36, 7.09, 11.65], [1.18, 5.91, 12.83], [-1.18, 3.55, 12.83], [0.0, 4.73, 14.01], [3.55, 5.91, 15.19], [-3.55, 3.55, 15.19], [2.36, 7.09, 16.38], [1.18, 5.91, 17.56], [-1.18, 3.55, 17.56], [0.0, 4.73, 18.74], [3.55, 5.91, 19.92], [-3.55, 3.55, 19.92], [2.36, 7.09, 21.1], [1.18, 5.91, 22.29], [-1.18, 3.55, 22.29], [0.0, 4.73, 23.47], [-1.18, 1.22, 24.67], [1.23, 8.18, 24.59], [-2.29, 2.41, 25.95], [0.84, 6.01, 27.02], [-1.04, 4.19, 26.46], [1.22, 5.6, 30.13], [-1.02, 1.7, 27.89], [-1.08, 6.82, 41.37], [-1.07, 2.09, 41.37], [-0.28, 4.45, 40.28], [2.86, 4.45, 40.28], [1.29, 7.6, 40.28], [-3.44, 6.03, 40.28], [-1.08, 2.09, 38.93], [-1.07, 6.81, 38.93], [-0.19, 9.18, 37.66], [-1.95, 4.45, 37.67], [1.29, 2.96, 37.66], [1.29, 5.94, 37.67], [-1.07, 6.81, 36.34], [-1.07, 2.09, 36.33], [-0.2, 4.46, 35.02], [2.78, 4.44, 35.02], [1.29, 7.69, 35.02], [-3.43, 5.94, 35.02], [-1.09, 2.08, 33.73], [-1.07, 6.83, 33.72], [-0.2, 9.18, 32.33], [-1.96, 4.45, 32.48], [1.28, 2.94, 32.47], [1.28, 5.96, 32.32], [-1.2, 6.83, 31.14], [-1.0, 2.16, 31.13], [-0.45, 4.45, 29.62], [2.88, 4.41, 29.81], [1.2, 7.65, 29.65], [1.26, 1.33, 29.73]], "largest_force_eV_per_A": 0.018}, "notes_on_the_results": {"warnings": ["Ag₂O's bare levels, and so the dipole, are those of its partly filled plane, and may be far from a real surface's. So may the line-up, where the crystals hardly bond.", "The Fermi level has reached r²SCAN's own conduction band, whose carriers hold it back, so the barriers are less sure. The edges are read just behind the relaxed atoms.", "A negative barrier's size isn't reliable, since the edges were corrected after the charge had settled, and the k-mesh misses the band's extremum. It means that there is little or no barrier, and that the other is about the gap.", "The joined cell has rearranged, moving an atom of Ag in Ag₂O by 3.5 Å, and another search could end elsewhere.", "The crystals have begun to react or mix, and the values include that. These atoms have lost at least half of their shortest bonds to their own crystal, and are bonded to the other: 4 Ag of Ag₂O (from O to Zr) and 2 O of Ag₂O (from Ag to Zr).", "Alone, the slab of Ag₂O has rearranged, moving an atom of Ag by 2.0 Å. Its bare levels are that slab's, and the work is measured against it.", "The method joins the film to the table's slab again only where under 0.5 J/m² of work is left, so this joined cell is the search's own, and may not be the lowest. A lower one would have a higher work, and could have another line-up and dipole.", "The comparison with measurements had each search's own bare slabs and joined cell, so it doesn't test a work that is found this way.", "The comparison with measurements had no search of the whole zone, and took every spin–orbit shift from r²SCAN, so it doesn't test how the edges of Ag₂O are found here."]}, "run_times": ["structure search with the learned potential PET-MAD and D3 (90 atoms): 192 s on 16 vCPUs (Intel Xeon).", "r²SCAN+rVV10 potentials and edges of a bulk crystal in our DFT code (6 atoms): 4 s on 16 vCPUs (AMD EPYC).", "HSE06 band edges of a bulk crystal in our DFT code (6 atoms): 6 s on 16 vCPUs (AMD EPYC).", "r²SCAN+rVV10 relaxation of a slab in our DFT code, 5 runs (30 to 90 atoms): 47 to 537 s each on 16 vCPUs (AMD EPYC).", "r²SCAN+rVV10 single point of a slab in our DFT code, 5 runs (30 to 90 atoms): 32 to 316 s each on 16 vCPUs (AMD EPYC).", "r²SCAN+rVV10 single point of the table's slab in our DFT code (60 atoms): 267 s on 16 vCPUs (Intel Xeon).", "HSE06 band edges of Ag₂O, at listed points and over the zone, in our DFT code (6 atoms): 10 s on 16 vCPUs (AMD EPYC).", "HSE06 band edges of Ag₂O over the zone, without and with spin–orbit coupling, each started from r²SCAN, in our DFT code (6 atoms): 138 s on 16 vCPUs (Intel Xeon)."]}